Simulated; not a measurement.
{"formula": "FrS2AtO8", "space_group": "C2/m", "property": "orbital make-up of the electronic states", "method": {"name": "r²SCAN, with Löwdin's projections of the states", "program": "our DFT code", "known_error": "In our tests on 61 crystals, our DFT code and VASP agreed within 0.05 eV on a centre and 1 point on a share nine times in ten, but another choice of orbitals often changes a share by 10 to 60% of itself, and typically moves a centre by 0.1 eV, or by 0.3 for an early metal's d and 0.7 for a metal's p."}, "notes": ["Our DFT code projects the states on free atoms' orbitals, made orthogonal by Löwdin's method, and our own script averages over energy, so counts and shares are approximate.", "A shell's centre is the mean energy of the middle 80% of its filled states, over all its element's atoms, and its marks are the means around their 10% and 90% points. Its count includes its share of the bonds, so a formally empty shell has one too.", "What a shell has below the lowest energy that is counted, as in the 2s bands of N, O and F, is left out, so its count can be short.", "Energies are from the valence-band top, and states are counted down to −12 eV. A shell may have gaps between its marks, so its centre is a mean and needn't be a level. Weight in a distant band can pull a mark far out, and the centre too.", "The shares of the highest filled and the lowest empty state are means over any states that are degenerate with them. Those within 0.3 eV can differ, since a flatter band nearby can outweigh that state.", "The rest of the states lies in shells that aren't named, such as most elements' outer s, or in no orbital, as between the atoms. Most metals' empty p shells aren't projected on, so their neighbours' counts and shares take in part of that weight.", "These states are calculated without spin–orbit coupling, which would split At 6p.", "The remaining notes are on the crystal's structure and ground state.", "Nearly all the compounds of At and Fr from which the hull is built are copies of like elements' compounds, so a missing competing phase is likelier than usual.", "Spin–orbit coupling, left out unless a result names it, is strong in At. In our r²SCAN tests it raised four astatides' formation energies by 0.2 eV per At atom, lowered KAtF₄'s by as much, and narrowed the astatides' gaps by up to 0.9 eV.", "The gap in r²SCAN is typically 20 to 30% too narrow, by our tests."], "values": {"filled_shells": {"S 3p": {"electrons_per_atom": 1.2, "centre_eV": -6.21, "lower_mark_eV": -7.9, "upper_mark_eV": -3.5}, "At 6p": {"electrons_per_atom": 3.2, "centre_eV": -2.72, "lower_mark_eV": -8.6, "upper_mark_eV": -0.1}, "O 2p": {"electrons_per_atom": 4.8, "centre_eV": -3.09, "lower_mark_eV": -7.0, "upper_mark_eV": -0.8}}, "shares_within_0.3_eV_of_the_valence_band_top_percent": {"At 6p": 58, "O 2p": 40, "the rest": 2}, "shares_within_0.3_eV_of_the_conduction_band_bottom_percent": {"At 6p": 60, "O 2p": 22, "S 3p": 3, "the rest": 15}, "shares_of_the_highest_filled_state_percent": {"At 6p": 53, "O 2p": 45, "S 3p": 1, "the rest": 2}, "shares_of_the_lowest_empty_state_percent": {"At 6p": 58, "O 2p": 14, "S 3p": 4, "the rest": 25}}, "structure": {"cell": {"a": 10.066, "b": 5.345, "c": 9.52, "beta": 112.4}, "sites": [["Fr", "2a", 0, 0, 0], ["S", "4i", 0.4049, 0, 0.2666], ["At", "2c", 0, 0, 0.5], ["O", "4i", 0.2915, 0, 0.3237], ["O", "4i", 0.3627, 0, 0.1033], ["O", "8j", 0.0056, 0.2753, 0.3287]], "relaxed_in": "r²SCAN", "starting_structure": "a guess, made by putting other elements into another crystal's structure, with its cell estimated from like compounds, by learned potentials and a fit to DFT's volumes"}, "ground_state": {"method": "r²SCAN", "program": "our DFT code", "energy_above_hull_meV_per_atom": 0, "magnetic_order": "none"}, "run_times": {"this_property": ["Our DFT code, r²SCAN single point with density of states (12 atoms, 6×6×6 k-mesh, 13×13×13 k-mesh for the density of states): 85 s on 16 vCPUs (Intel Xeon)."]}}